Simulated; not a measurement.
{"series": "Thermal ALD from MoO2Cl2 and SiH2Cl2", "what_changes": "the film or its face", "about": "These values are gathered from the members' own records, and the series may have further members that aren't given here. A pair of members is compared in the methods that have both. The methods disagree on it if two put it in opposite orders, each by more than any stated margin, and it's otherwise too close to tell if one is within that margin. Signs are counted likewise. A percentage is null where the mean size is within the margin. Agreement between methods doesn't show that they're right.", "quantities": [{"quantity": "the width of the film's window of self-limited growth up to 400 °C, in K (25 for each temperature in it)", "methods_and_checks": ["Our own mean-field simulations of thermal ALD on one face of the film, every 25 °C from 50 to 650 °C, with rate constants from plane-wave DFT: rev-vdW-DF2's structures and vibrations, and each functional's single points. Doses are 10 Pa of the precursor for 2 s and 100 Pa of each co-reactant for 10 s. optB88-vdW is close kin to rev-vdW-DF2, and RPBE has no dispersion, which can give a molecule a false barrier to landing. The model has only the film's own surface and buries free carbon only where a quantity says so, so it can miss the decomposition that ends a real window. It assumes that by-products never return, so that an uphill cycle can run, that a dose of Si or B limits itself, and that just one layer of a compound film can react in a cycle, and mixes freely. It also assumes that H and a co-reactant's own species don't crowd the precursor's, though in DFT's layers they do. Many windows rest on that, so a note gives rev-vdW-DF2's value with shared crowding where it differs. Each cycle has its own list of steps, whose choice can change a carbon-bearing precursor's growth hundreds of times, and decide whether there is any. A full layer can jam, since a step's products need their whole size in it, which can give a false lack of growth. Growth can be very sensitive to those sizes: making one residue 7% smaller cut one cycle's a hundredfold, and giving fragments that differ only in H their own sizes, in place of one, moved some onsets by over 200 K, in several functionals alike. Growth counts as the film's where it's near its composition, the precursor doesn't go on depositing with its residues, and no one foreign solid stays favoured, with over one atom a nm² of its foreign elements on the face, through all the doses (in unlimited growth, the precursor's) of the last cycle, or of most of the last ones where they swing. One usually is after some dose, so a real film may be impure. Growth doesn't count as self-limited where a longer dose of the precursor, or of a co-reactant with Al or Zn, was found to raise the deposit steeply, to several layers. All four functionals put every checked deposition from a halide, a carbonyl or RuO4 too far uphill, by about half of its enthalpy's mean size, so a lack of growth, or etching, may be false even where they agree. This model missed our pass mark against published processes (70% of each outcome right, and temperatures within 50 K, better than guessing their median and 75% in order). So did an earlier version, whose cases guided its changes. It ran at its own doses, on flat faces, and is fitted to no case, but wasn't built blind to any. Growth counted, self-limited or not, at any temperature that the paper tried, unless one foreign solid stayed favoured. The figures are rev-vdW-DF2's. Its new cases are too few for a pass. Of 6 processes that grew the metal, it grew it in 3, but all of those are just old cases with one more dose. In 6 that grew an oxide or a nitride, it grew no metal, but nothing else either. For 7 precursors, its temperatures of decomposition were a mean 219 K from the published ones (42% of the absolute temperature; +162 K with its sign), or 120 K (23%; +40 K) if their carbon can become graphite, against 85 K for guessing their median. Many of the published ones are only upper bounds, and one is disputed. On the old cases, which are no test of the changes, it grew the metal in 19 of the 24 that did (RPBE in 4, and rev-vdW-DF2 in 2 if every adsorbate crowds every other), and wrongly in 3 of the 11 that didn't. It was off by 78 K (16%; +58 K) in 18 lowest reported temperatures of growth, against 47 K for guessing, and by 267 K (50%; +255 K) in 8 of decomposition, or 126 K (24%; +37 K) with graphite, against 86 K. Temperatures outside 50 to 650 °C count as those ends, and without graphite 9 of the 15 precursors didn't decompose below 650 °C. Most of the processes that grew the metal burn the ligands of Ru, Rh or Ir, and none confirms the model's growth from a chloride, or of a silicide or an aluminide. The model also missed our pass mark on published processes for Co, Cu, Ni, Pt, W and four nitrides, with no silicide or aluminide among them. They were listed beforehand, but the model was then changed after runs on closely related cycles, and a few weren't calculated. In rev-vdW-DF2 it grew the metal in 13 of 15 that did (7 if every adsorbate crowds every other, and 4 in RPBE), though two of those were only a Cu precursor's own decomposition. The count stayed at 13 until more of nitrogen's steps were added, which made it 14, but that came after these results had been seen, so the gain is no test. It grew the metal in just 2 of 12 more that had been set aside as poorer tests. It grew a conducting nitride in 2 of 10 that did, and only from 450 °C. Of 28 that gave an oxide, another nitride or nothing, it wrongly grew the conductor in 11 (4 with that crowding), and nothing in 14. With O₂ or O₃ as the only co-reactant, all 12 processes of Co, Cu, Ni and W really gave oxides, but it gave the metal in 7. It was off by a mean 122 K (23% of the absolute temperature; +89 K with its sign) in 11 lowest reported temperatures of growth, most of all on the nitrides, against 79 K for guessing their median. In 11 temperatures of decomposition, many only bounds and none on Cu or Ni, it was off by 264 K (51%; +264 K), or 135 K (26%; +84 K) with graphite, against 66 K. Those figures count as 650 °C the 2 that didn't grow below that, and the 7 that didn't decompose (1 with graphite)."], "members": [{"member": "Mo₃Si(110)", "note": "SiO leaves as fast as its vapour pressure in the model allows at 550 to 650 °C in rev-vdW-DF2; 550 to 650 °C in optB88-vdW; 425 to 550 °C in RPBE. That rate is an upper bound, and the pressure can be several powers of ten off, so any etching, onset or end of growth there is unsure. Near or below the simulated amounts of O*, DFT's layers rebuild the face or react, so their saturation is unsure, and a real face may go on reacting.", "rev-vdW-DF2": 0.0, "r²SCAN+rVV10": 0.0, "optB88-vdW": 0.0, "RPBE": 0.0}, {"member": "Mo₅Si₃(110)", "note": "MoOCl2 or SiO leaves as fast as its vapour pressure in the model allows at 550 to 650 °C in rev-vdW-DF2; 350 °C in r²SCAN+rVV10; 550 to 650 °C in optB88-vdW; 425 to 525 °C in RPBE. That rate is an upper bound, and the pressure can be several powers of ten off, so any etching, onset or end of growth there is unsure. Near or below the simulated amounts of O*, DFT's layers rebuild the face or react, so their saturation is unsure, and a real face may go on reacting.", "rev-vdW-DF2": 0.0, "r²SCAN+rVV10": 0.0, "optB88-vdW": 0.0, "RPBE": 0.0}], "agreement": {"margin": 25.0, "all methods but RPBE": {"on_each_member's_sign": {"agree": 0, "disagree": 0, "too_close_to_tell": 2}, "on_each_pair's_order": {"agree": 0, "disagree": 0, "too_close_to_tell": 1}}, "all methods": {"on_each_member's_sign": {"agree": 0, "disagree": 0, "too_close_to_tell": 2}, "on_each_pair's_order": {"agree": 0, "disagree": 0, "too_close_to_tell": 1}}, "r²SCAN+rVV10 against rev-vdW-DF2": {"on_each_member's_sign": {"agree": 0, "disagree": 0, "too_close_to_tell": 2}, "on_each_pair's_order": {"agree": 0, "disagree": 0, "too_close_to_tell": 1}, "mean_difference": 0.0, "mean_absolute_difference_as_percent_of_the_mean_size": null, "mean_absolute_difference_in_changes_between_members_as_percent_of_their_mean_size": null}, "optB88-vdW against rev-vdW-DF2": {"on_each_member's_sign": {"agree": 0, "disagree": 0, "too_close_to_tell": 2}, "on_each_pair's_order": {"agree": 0, "disagree": 0, "too_close_to_tell": 1}, "mean_difference": 0.0, "mean_absolute_difference_as_percent_of_the_mean_size": null, "mean_absolute_difference_in_changes_between_members_as_percent_of_their_mean_size": null}, "RPBE against rev-vdW-DF2": {"on_each_member's_sign": {"agree": 0, "disagree": 0, "too_close_to_tell": 2}, "on_each_pair's_order": {"agree": 0, "disagree": 0, "too_close_to_tell": 1}, "mean_difference": 0.0, "mean_absolute_difference_as_percent_of_the_mean_size": null, "mean_absolute_difference_in_changes_between_members_as_percent_of_their_mean_size": null}}}]}